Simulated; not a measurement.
{"material": "I4/mmm Ba₂ZrO₄(001) on Fdd2 Sr₃As₄(110)", "family": "junctions of semiconductors and insulators", "design": {"substrate": "Sr3As4", "film": "Ba2ZrO4", "fit": 1}, "method": "One abrupt interface between two stoichiometric slabs in vacuum, at 0 K, with the film strained to the substrate. Indices are on the axes of each space group's standard setting. Each crystal was relaxed beforehand in r²SCAN+rVV10 in VASP. The learned potential PET-MAD ranked its faces and endings, and with D3 chose the arrangement, and but for magnetic metals and some other magnets set the film's thinning and inner displacements and each slab's far face, which DFT holds as they are. r²SCAN+rVV10 in our DFT code (PAW, 480 eV, dipole correction) relaxed up to 6 Å on each side of the interface, and the same atoms of each slab alone, for up to three pairs of endings. The values are those of the pair with the highest work of separation less the cost of its two cuts, which is the potential's less what the bare slabs gain in DFT. Band edges are those of the unstrained bulk crystals in HSE06, plus any spin–orbit shift from r²SCAN in VASP, lined up by the atoms' potentials in each slab's middle, and followed to the interface along any field there.", "check_against_measurements": {"summary": "The valence offsets were compared with published measurements on 103 pairs, whatever face was measured, and the conduction offsets on 40, many of them derived from measured gaps. They were 0.91 and 0.93 eV off (root mean square). Half of the valence offsets were within 0.38 eV, but 19 missed by over 1 eV, and the worst by 3.9 eV. Sorted afterwards, those with a face that is said to be made neutral by a partly filled plane, or with a warning of a field, did no better than predicting no change, and those with a gap of over 6 eV were about 1.2 eV off. The work and the dipole are unchecked. About a fifth of the library was added after this comparison: most of its magnets, ordered alloys and semimetals, every crystal of over 24 atoms, and those with Pr, Nd or a noble gas.", "properties": {"valence offset": {"bar": "missed, with a mean error in a change of 0.92 eV, against a bar of 0.35 and 1.76 for predicting no change", "least_change_taken_as_resolved": "0.95 eV"}, "conduction offset": {"bar": "missed, with a mean error in a change of 0.70 eV, against a bar of 0.35 and 1.42 for predicting no change", "least_change_taken_as_resolved": "0.95 eV"}}}, "known_limit": "Our DFT code often warns that a k-mesh, which is shifted off Γ, lacks the crystal's symmetry. For 107 bulk crystals with that warning, the HSE06 gaps were within 0.1 eV of VASP's. Its effect on the slabs is untested.", "warnings": ["Nothing tests how far the two crystals would react in time, or whether this interface could be grown. Other faces, endings or oxygen contents can give very different values."], "caution": "Some of these results are doubtful; see the notes after them.", "substrate": {"formula": "Sr3As4", "space_group": "Fdd2", "lattice_lengths_A": [14.872, 17.891, 5.984], "face": "(110)", "cells_in_the_ending": 1, "outer_planes_before_relaxing": "As, Sr₂ at 0.9 Å, As₃ at 1.8 Å, Sr₂ at 2.8 Å (the cut goes through a plane of As₂, and leaves it partly filled, with As)", "on_the_relaxed_bare_face": "each element's outermost atom lies at a depth of 0.0 Å for As and 0.8 Å for Sr", "hse06_gap_eV": 1.13, "r2scan_rvv10_gap_without_spin_orbit_coupling_eV": 0.83, "spin_orbit_coupling_included": true, "bare_ionisation_energy_eV": 4.06, "bare_electron_affinity_eV": 2.93}, "film": {"formula": "Ba2ZrO4", "space_group": "I4/mmm", "lattice_lengths_A": [4.182, 4.182, 13.431], "face": "(001)", "cells_in_the_ending": 1, "outer_planes_before_relaxing": "BaO, ZrO₂ at 2.1 Å", "on_the_relaxed_bare_face": "each element's outermost atom lies at a depth of 0.0 Å for O, 0.1 Å for Ba and 2.1 Å for Zr", "note": "The lattice lengths are the unstrained crystal's, and the bare levels the strained film's.", "hse06_gap_eV": 4.61, "r2scan_rvv10_gap_without_spin_orbit_coupling_eV": 3.61, "spin_orbit_coupling_included": true, "bare_ionisation_energy_eV": 4.69, "bare_electron_affinity_eV": 0.08}, "fit": "4 cells of Ba₂ZrO₄(001) on 1 of Sr₃As₄(110), with [1-10] along [001], in 69.6 Å² and 140 atoms; the film is strained by +1.2% and −1.7% in the plane and +0.4% along its normal", "values": {"valence_offset_eV": -2.14, "conduction_offset_eV": 1.34, "work_of_separation_J_per_m2": 0.66, "shortest_distance_across_A": 2.44, "interface_dipole_eV": -1.51, "alignment": "straddling (type I), with the lower conduction edge in Sr₃As₄ and the higher valence edge in Sr₃As₄"}, "standard_errors": {}, "definitions": {"valence_offset_eV": "The film's valence edge less the substrate's.", "conduction_offset_eV": "The film's conduction edge less the substrate's.", "work_of_separation_J_per_m2": "The energy to part the interface into two relaxed slabs, with the film still strained.", "shortest_distance_across_A": "The shortest distance between an atom of the substrate and one of the film.", "interface_dipole_eV": "How far joining raises the film's levels against the substrate's, from where a common vacuum level puts them."}, "search": ["the learned potential PET-MAD, with D3's dispersion, relaxed 32 placings, and has a work of separation of 0.68 J/m² for this one", "Sr₃As₄ ends, before relaxing and in one cell of its face, in As, Sr₂ at 0.9 Å, As₃ at 1.8 Å, Sr₂ at 2.8 Å (the cut goes through a plane of As₂, and leaves it partly filled, with As)", "Ba₂ZrO₄ ends, before relaxing and in one cell of its face, in BaO, ZrO₂ at 2.1 Å"], "other_endings": [], "bonding": "shortest distance across 2.44 Å (O–Sr, the film's atom first); contacts within 1.17 times their covalent radii and 0.7 Å of both atoms' shortest: O–Sr 2.9 per nm² at 2.44–2.51 Å, Ba–As 4.3 per nm² at 3.07–3.65 Å", "structure": {"cell_A": [[5.984, 0.0, 0.0], [0.0, 11.632, 0.0], [0.0, 0.0, 56.0]], "symbols": "As Sr Sr As As As Sr Sr As As As Sr Sr As As Sr Sr As As As Sr Sr As As As Sr Sr As As Sr Sr As As As Sr Sr As As As Sr Sr As As Sr Sr As As As Sr Sr As As As Sr Sr As O Ba Zr O O Ba O O Ba Zr O O Ba O O Ba Zr O O Ba O O Ba Zr O O Ba O O Ba Zr O O Ba O O Ba Zr O O Ba O O Ba Zr O O Ba O O Ba Zr O O Ba O O Ba Zr O O Ba O O Ba Zr O O Ba O O Ba Zr O O Ba O O Ba Zr O O Ba O", "substrate_atoms": 56, "positions_from_the_learned_potential_A": [[0.09, 8.87, 7.05], [1.34, 6.18, 7.9], [5.9, 0.09, 8.02], [5.95, 3.26, 8.61], [4.44, 5.22, 8.73], [1.7, 9.26, 8.83], [2.99, 2.77, 9.91], [4.56, 8.39, 9.74], [1.56, 7.59, 10.75], [4.31, 0.03, 10.59], [0.03, 1.85, 10.74], [5.82, 4.96, 11.64], [1.34, 10.7, 11.71], [5.87, 7.98, 12.55], [2.88, 4.15, 12.69], [4.34, 1.41, 13.54], [2.84, 7.19, 13.59], [3.01, 10.29, 14.47], [1.39, 0.53, 14.52], [4.5, 4.54, 14.52], [0.01, 9.51, 15.48], [1.5, 3.69, 15.48], [4.5, 2.84, 16.44], [1.39, 6.85, 16.45], [3.01, 8.72, 16.49], [2.84, 0.19, 17.37], [4.34, 5.97, 17.42], [2.88, 3.23, 18.27], [5.87, 11.03, 18.41], [1.35, 8.29, 19.26], [5.83, 2.43, 19.31], [0.01, 5.54, 20.19], [4.38, 7.41, 20.23], [1.51, 11.42, 20.24], [3.0, 4.75, 21.2], [4.5, 10.57, 21.2], [1.51, 9.72, 22.15], [4.38, 2.1, 22.16], [0.01, 3.97, 22.21], [5.83, 7.07, 23.09], [1.35, 1.22, 23.13], [5.87, 10.11, 23.99], [2.84, 6.29, 24.03], [4.31, 3.55, 24.98], [2.83, 9.31, 25.05], [3.08, 0.76, 25.99], [1.35, 2.53, 26.15], [4.47, 6.69, 25.84], [0.08, 11.45, 26.79], [1.39, 5.72, 26.76], [4.39, 5.17, 27.74], [1.52, 9.02, 28.01], [3.05, 11.0, 28.1], [3.49, 2.53, 28.78], [4.34, 8.06, 28.79], [1.98, 5.25, 29.61], [1.27, 5.29, 48.95], [4.28, 5.3, 48.84], [1.28, 5.29, 46.89], [2.77, 6.75, 46.88], [2.77, 3.84, 46.88], [4.27, 5.3, 44.87], [1.27, 5.3, 44.73], [4.27, 5.29, 42.26], [1.28, 5.29, 42.13], [4.27, 5.29, 40.14], [2.77, 3.84, 40.14], [2.77, 6.75, 40.14], [1.28, 5.29, 38.15], [4.27, 5.29, 38.02], [1.38, 5.27, 35.53], [4.26, 5.3, 35.42], [1.31, 5.3, 33.46], [2.79, 6.74, 33.3], [2.77, 3.84, 33.29], [4.46, 5.29, 31.46], [1.08, 5.29, 31.36], [1.27, 11.11, 48.95], [4.28, 11.11, 48.84], [1.28, 11.11, 46.89], [2.77, 0.93, 46.88], [2.77, 9.65, 46.88], [4.27, 11.11, 44.87], [1.27, 11.11, 44.73], [4.27, 11.11, 42.26], [1.28, 11.11, 42.13], [4.27, 11.11, 40.14], [2.77, 9.66, 40.14], [2.77, 0.93, 40.14], [1.28, 11.11, 38.15], [4.27, 11.11, 38.02], [1.38, 11.1, 35.55], [4.24, 11.1, 35.41], [1.26, 11.1, 33.39], [2.76, 0.94, 33.35], [2.78, 9.65, 33.26], [4.32, 11.13, 31.4], [1.02, 11.22, 31.39], [4.26, 8.2, 48.95], [1.28, 8.2, 48.84], [4.27, 8.2, 46.89], [5.76, 9.66, 46.88], [5.76, 6.74, 46.88], [1.27, 8.2, 44.87], [4.26, 8.2, 44.73], [1.28, 8.2, 42.26], [4.27, 8.2, 42.13], [1.28, 8.2, 40.14], [5.76, 6.75, 40.14], [5.76, 9.65, 40.14], [4.27, 8.2, 38.15], [1.28, 8.2, 38.02], [4.14, 8.2, 35.49], [1.31, 8.24, 35.41], [4.29, 8.2, 33.39], [5.76, 9.64, 33.51], [5.78, 6.74, 33.51], [1.31, 8.24, 31.34], [4.48, 8.21, 31.24], [4.26, 2.38, 48.95], [1.28, 2.39, 48.84], [4.27, 2.39, 46.89], [5.76, 3.84, 46.88], [5.76, 0.93, 46.88], [1.27, 2.39, 44.87], [4.26, 2.39, 44.73], [1.28, 2.39, 42.26], [4.27, 2.39, 42.13], [1.28, 2.38, 40.14], [5.76, 0.93, 40.14], [5.76, 3.84, 40.14], [4.27, 2.39, 38.15], [1.28, 2.38, 38.02], [4.15, 2.43, 35.5], [1.29, 2.35, 35.42], [4.24, 2.38, 33.41], [5.79, 3.8, 33.43], [5.73, 0.94, 33.53], [1.16, 2.34, 31.47], [4.32, 2.29, 31.19]], "relaxed_positions_A": [[0.09, 8.87, 7.05], [1.34, 6.18, 7.9], [5.9, 0.09, 8.02], [5.95, 3.26, 8.61], [4.44, 5.22, 8.73], [1.7, 9.26, 8.83], [2.99, 2.77, 9.91], [4.56, 8.39, 9.74], [1.56, 7.59, 10.75], [4.31, 0.03, 10.59], [0.03, 1.85, 10.74], [5.82, 4.96, 11.64], [1.34, 10.7, 11.71], [5.87, 7.98, 12.55], [2.88, 4.15, 12.69], [4.34, 1.41, 13.54], [2.84, 7.19, 13.59], [3.01, 10.29, 14.47], [1.39, 0.53, 14.52], [4.5, 4.54, 14.52], [0.01, 9.51, 15.48], [1.5, 3.69, 15.48], [4.5, 2.84, 16.44], [1.39, 6.85, 16.45], [3.01, 8.72, 16.49], [2.84, 0.19, 17.37], [4.34, 5.97, 17.42], [2.88, 3.23, 18.27], [5.87, 11.03, 18.41], [1.35, 8.29, 19.26], [5.83, 2.43, 19.31], [0.01, 5.54, 20.19], [4.38, 7.41, 20.23], [1.51, 11.42, 20.24], [3.0, 4.75, 21.2], [4.5, 10.57, 21.2], [1.51, 9.72, 22.15], [4.38, 2.1, 22.16], [0.01, 3.97, 22.21], [5.83, 7.07, 23.09], [1.35, 1.22, 23.13], [5.87, 10.11, 23.99], [2.85, 6.29, 23.96], [4.32, 3.53, 24.98], [2.83, 9.28, 25.07], [3.07, 0.73, 26.02], [1.35, 2.51, 26.24], [4.44, 6.68, 25.83], [0.07, 11.41, 26.83], [1.41, 5.73, 26.64], [4.5, 5.14, 27.79], [1.48, 8.97, 28.02], [3.01, 10.94, 28.11], [3.61, 2.44, 28.86], [4.3, 8.02, 28.9], [2.52, 5.29, 29.28], [1.25, 5.3, 49.08], [4.26, 5.3, 48.96], [1.26, 5.3, 47.01], [2.76, 6.75, 47.0], [2.75, 3.84, 47.0], [4.25, 5.3, 44.99], [1.26, 5.3, 44.86], [4.26, 5.3, 42.39], [1.26, 5.3, 42.25], [4.25, 5.3, 40.26], [2.76, 3.85, 40.26], [2.76, 6.75, 40.26], [1.26, 5.3, 38.27], [4.26, 5.3, 38.14], [1.38, 5.27, 35.7], [4.24, 5.29, 35.54], [1.29, 5.31, 33.58], [2.79, 6.76, 33.47], [2.77, 3.83, 33.45], [4.42, 5.28, 31.68], [1.0, 5.34, 31.59], [1.25, 11.11, 49.08], [4.26, 11.12, 48.96], [1.26, 11.12, 47.01], [2.76, 0.94, 47.0], [2.75, 9.66, 47.0], [4.25, 11.12, 44.99], [1.26, 11.12, 44.86], [4.26, 11.12, 42.39], [1.26, 11.12, 42.25], [4.25, 11.11, 40.26], [2.76, 9.66, 40.26], [2.76, 0.93, 40.26], [1.26, 11.12, 38.27], [4.26, 11.11, 38.14], [1.37, 11.11, 35.64], [4.23, 11.11, 35.51], [1.27, 11.11, 33.45], [2.76, 0.94, 33.44], [2.77, 9.65, 33.35], [4.35, 11.11, 31.5], [1.02, 11.27, 31.47], [4.25, 8.21, 49.08], [1.27, 8.21, 48.96], [4.25, 8.21, 47.01], [5.75, 9.66, 47.0], [5.74, 6.75, 47.0], [1.26, 8.21, 44.99], [4.25, 8.21, 44.86], [1.26, 8.21, 42.39], [4.26, 8.21, 42.25], [1.26, 8.21, 40.26], [5.75, 6.75, 40.26], [5.75, 9.66, 40.26], [4.25, 8.21, 38.27], [1.26, 8.21, 38.14], [4.12, 8.28, 35.62], [1.31, 8.26, 35.51], [4.29, 8.22, 33.53], [5.75, 9.66, 33.57], [5.76, 6.77, 33.71], [1.31, 8.1, 31.45], [4.46, 8.19, 31.34], [4.25, 2.39, 49.08], [1.27, 2.39, 48.96], [4.25, 2.39, 47.01], [5.75, 3.84, 47.0], [5.74, 0.93, 47.0], [1.26, 2.39, 44.99], [4.25, 2.39, 44.86], [1.26, 2.39, 42.39], [4.26, 2.39, 42.25], [1.26, 2.39, 40.26], [5.75, 0.94, 40.26], [5.75, 3.84, 40.26], [4.25, 2.39, 38.27], [1.26, 2.39, 38.14], [4.13, 2.39, 35.63], [1.29, 2.35, 35.52], [4.24, 2.36, 33.54], [5.77, 3.79, 33.61], [5.72, 0.94, 33.61], [1.17, 2.46, 31.56], [4.33, 2.31, 31.26]], "largest_force_eV_per_A": 0.063}, "notes_on_the_results": {"warnings": ["Sr₃As₄'s bare levels, and so the dipole, are those of its partly filled plane, and may be far from a real surface's. So may the line-up, where the crystals hardly bond."]}, "run_times": ["structure search with the learned potential PET-MAD and D3 (140 atoms): 199 s on 16 vCPUs (Intel Xeon).", "r²SCAN+rVV10 potentials and edges of a bulk crystal in our DFT code, 2 runs (7 to 14 atoms): 8 to 22 s each on 16 vCPUs (AMD EPYC).", "HSE06 band edges of a bulk crystal in our DFT code, 2 runs (7 to 14 atoms): 9 to 25 s each on 16 vCPUs (AMD EPYC).", "r²SCAN+rVV10 relaxation of a slab in our DFT code, 3 runs (56 to 140 atoms): 97 to 2,265 s each on 16 vCPUs (AMD EPYC).", "r²SCAN+rVV10 single point of a slab in our DFT code, 3 runs (56 to 140 atoms): 43 to 296 s each on 16 vCPUs (AMD EPYC)."]}